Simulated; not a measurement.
{"property": "nucleation of a metal on a surface: a small cluster, flat against heaped", "metal": "Cu", "atoms": 4, "substrate": "Si(100)-(2×1), with one Cl on each dimer atom", "series": ["Cu clusters on Si(100)-(2×1), with one Cl on each dimer atom, by the number of atoms", "Clusters of 4 atoms on Si(100)-(2×1), with one Cl on each dimer atom, by the metal", "Clusters of 4 Cu atoms, by the substrate"], "slab": "The slab was cut from the bulk crystal, with 7 atomic layers and an H-capped back. The lowest 2 layers and their H are held. Its cell has 80 atoms.", "method": "Plane-wave PAW DFT, with a dipole correction, a 2×2 k-mesh shifted off Γ and 0.03 eV of Gaussian smearing, from which the energies are extrapolated to none. r²SCAN+rVV10 (cutoff 510 eV) chose the structures. PBEsol (510 eV) and rev-vdW-DF2 (510 eV) relaxed those again wherever they give a value, with no wider search. All are on r²SCAN+rVV10's lattice. HSE06+D3(BJ) (510 eV) gives single points on r²SCAN+rVV10's structures. In the DFT code each final energy had a search for lower electronic states with collinear spins, which doesn't try every magnetic order. There is no spin–orbit, zero-point or thermal term, and no vibrations were calculated. The free atom is in each method's lowest state, which needn't be the real atom's.", "search": "The learned potentials PET-MAD-S v1.6.0 and PET-OMat-S v1.0.0 (with D3) and a third one relaxed 522 random, grown and altered starts, some of them as deep as the lone adatom, and any that split or came within 4.3 Å of its periodic image was dropped. r²SCAN+rVV10 at 450 eV on a 1×1 k-mesh shifted off Γ began to relax 48 of their low structures, and went on with 12, of which 6 had the full settings. A potential also chose some of the relaxations' steps, but every structure here ends on DFT's own forces (at most 0.06 eV/Å, or 0.08 in the other relaxed methods). The lone adatom was relaxed from a structure that another search had found.", "definitions": "A cluster is heaped if an atom sits on top of others, or stands over 1.2 Å above one and clearly further from the slab, so an upright one counts. Any other is called flat, and can be tilted, puckered or even three-dimensional. Either may be a saddle. One under which a bond of the slab has parted counts apart, as reacted. Reactions, alloying and defects weren't searched for. But for their difference, the energies are of the lower of flat and heaped, and a positive binding is a gain.", "known_errors": "This method missed our own marks against measurements. In r²SCAN+rVV10, dimers' binding on metals had a median error of 47% (0.09 eV; always guessing the measured median gives 34%), too strong in 6 of 14, with the right sign in 10 of 11 changes over 0.1 eV. Lone atoms' binding, nearly all on metals, had a median error of 26% (0.53 eV; always guessing the measured median gives 15%), too strong in 21 of 26, with the right sign in 48 of 62 changes over 0.1 eV. Whether the flat cluster of six is the lower gave the observed wetting in 50 of 59 pairs, and wrongly said 'wets' in 9 and 'does not wet' in 0, while guessing that metals alone are wetted gets 50. No nitride, silica or passivated face was among these. A search of twice the effort from another seed, on 25 random pairs of this sort, ended over 0.1 eV lower for 8 of 129 structures and as much higher for 1 (by at most 1.2 eV, or 11% of that one's binding against free atoms). It found 6 forms that the first hadn't, and missed 3. With a denser mesh (and a metal one layer thicker) or a wider sheet, the binding per atom of 12 clusters of four against free atoms moved by at most 0.09 eV (2%). Heaped less flat moved by at most 0.11 eV (10% of its mean size), but for one case whose new search missed the lowest heap, by 2.0 eV.", "doubts": ["Some of these results are doubtful; see the notes after them."], "note": "Its flat form's atoms differ in height by 1.4 Å, so that form isn't a level layer.", "energies_eV": {"heaped less flat, for the whole cluster (positive if flat is lower)": {"r²SCAN+rVV10": -0.1, "PBEsol": -0.24, "rev-vdW-DF2": -0.15, "HSE06+D3(BJ)": -0.18}, "binding per atom, against lone adatoms": {"r²SCAN+rVV10": 0.48, "PBEsol": 0.35, "rev-vdW-DF2": 0.54, "HSE06+D3(BJ)": 0.52}, "binding of the last atom, against a lone adatom": {"r²SCAN+rVV10": 0.68, "PBEsol": 0.5, "rev-vdW-DF2": 0.79}, "energy per atom over the bulk metal": {"r²SCAN+rVV10": 1.32, "PBEsol": 1.1, "rev-vdW-DF2": 1.21}, "binding per atom, against free atoms": {"r²SCAN+rVV10": 2.82, "PBEsol": 2.97, "rev-vdW-DF2": 2.39, "HSE06+D3(BJ)": 2.36}, "binding against two clusters, of 2 and 2 atoms": {"r²SCAN+rVV10": 0.88, "PBEsol": 0.84, "rev-vdW-DF2": 0.89, "HSE06+D3(BJ)": 0.86}}, "agreement_on_the_sign": {"heaped less flat, for the whole cluster (positive if flat is lower)": "all 4 methods agree", "binding per atom, against lone adatoms": "all 4 methods agree"}, "reacted_over_the_lowest_intact_in_r²SCAN+rVV10_eV": -2.3, "structures_in_r²SCAN+rVV10": {"surface_cell_ang": [[10.87, 0.0], [0.0, 10.87]], "flat": {"shape": "three-dimensional", "raised_atoms": 0, "distances_between_neighbours_ang": [2.3, 2.33, 2.33, 2.38], "each_atom's_nearest_in_the_slab_ang": ["Cl 2.25, Si 2.44, Si 2.46", "Cl 2.22, Si 2.42, Si 2.50", "Si 2.36, Si 2.37, Si 2.42", "Si 2.35, Si 2.39, Si 2.39"], "heights_over_the_clean_slab's_highest_atom_but_H_ang": [-0.73, -0.8, -2.15, -2.14], "largest_move_of_a_slab_atom_but_H_ang": 0.59, "bader_charge_e": 0.13, "atoms'_Hirshfeld_moments_muB": [0.0, 0.0, 0.0, 0.0], "moment_of_the_cell_muB": 0.0, "highest_filled_and_lowest_empty_level_on_the_mesh_from_the_vacuum_eV": [-4.94, -4.46], "binding_within_the_cluster_lifted_off_and_frozen_eV": 6.05, "binding_of_that_frozen_cluster_to_the_slab_eV": 5.12, "distance_to_its_periodic_image_ang": 7.7, "atoms_from_its_middle_ang": ["Cu 0.05 -1.70 0.73", "Cu -1.81 -0.22 0.65", "Cu 1.70 1.77 -0.70", "Cu 0.06 0.15 -0.68"], "nearest_slab_atoms_ang": ["Cl -3.77 -0.39 1.68", "Cl -0.40 -3.69 1.69", "Si -1.98 0.93 -1.55", "Si 3.61 0.81 -1.70", "Si 0.74 3.68 -1.71", "Si 0.88 -1.90 -1.58", "Si -0.48 -0.41 -2.95", "Si -3.93 0.08 -0.46", "Si 2.21 2.27 -3.01", "Si 0.03 -3.84 -0.45", "Cl 2.45 -0.79 1.64", "Si -1.04 2.81 -0.43", "Si 2.76 -1.01 -0.45", "Cl -0.75 2.60 1.63"]}, "heaped": {"shape": "three-dimensional", "raised_atoms": 1, "distances_between_neighbours_ang": [2.38, 2.39, 2.4, 2.48, 2.54, 2.8], "each_atom's_nearest_in_the_slab_ang": ["Si 2.36, Si 2.40, Si 2.41", "Si 2.48, Si 2.50, Si 2.58, Si 2.59, Si 2.71", "Cl 2.26, Si 2.42, Si 2.48", "Cl 2.31, Cl 2.50, Si 2.51, Si 2.51"], "heights_over_the_clean_slab's_highest_atom_but_H_ang": [-2.24, -2.58, -0.88, -0.7], "largest_move_of_a_slab_atom_but_H_ang": 0.64, "bader_charge_e": 0.33, "atoms'_Hirshfeld_moments_muB": [0.0, 0.0, 0.0, 0.0], "moment_of_the_cell_muB": 0.0, "highest_filled_and_lowest_empty_level_on_the_mesh_from_the_vacuum_eV": [-4.69, -4.37], "binding_within_the_cluster_lifted_off_and_frozen_eV": 5.81, "binding_of_that_frozen_cluster_to_the_slab_eV": 5.46, "distance_to_its_periodic_image_ang": 8.8, "atoms_from_its_middle_ang": ["Cu -0.87 -1.14 -0.64", "Cu 0.74 1.12 -0.98", "Cu 1.04 -0.66 0.72", "Cu -0.91 0.68 0.90"], "nearest_slab_atoms_ang": ["Cl 3.01 -0.62 1.82", "Cl -0.53 2.74 1.88", "Si 1.23 -1.86 -1.44", "Si -1.68 0.96 -1.47", "Si -0.17 -0.44 -2.83", "Si 3.20 -1.04 -0.32", "Cl -3.10 -0.19 1.74", "Si -0.85 2.91 -0.26", "Si 1.07 3.63 -1.48", "Si 2.46 2.20 -2.77", "Si 0.35 -3.76 -0.31", "Si -3.56 0.11 -0.32", "Cl -0.05 -3.38 1.71", "Si 3.92 0.82 -1.54", "Si 1.17 0.89 -4.26"]}, "reacted": {"shape": "planar", "distances_between_neighbours_ang": [2.36, 2.36, 2.61, 2.69, 2.69], "each_atom's_nearest_in_the_slab_ang": ["Si 2.35, Si 2.36, Si 2.42", "Cl 2.15, Si 2.25", "Cl 2.15, Si 2.25", "Cl 2.16, Cl 2.16"], "heights_over_the_clean_slab's_highest_atom_but_H_ang": [-0.78, 0.23, 0.23, 1.75], "slab_bonds_parted": {"Cl–Si": 2}, "largest_move_of_a_slab_atom_but_H_ang": 2.42, "bader_charge_e": 1.12, "atoms'_Hirshfeld_moments_muB": [0.0, 0.0, 0.0, 0.0], "moment_of_the_cell_muB": 0.0, "highest_filled_and_lowest_empty_level_on_the_mesh_from_the_vacuum_eV": [-6.07, -4.59], "distance_to_its_periodic_image_ang": 8.4, "atoms_from_its_middle_ang": ["Cu -0.13 0.13 -1.14", "Cu 1.41 1.61 -0.13", "Cu -1.61 -1.41 -0.13", "Cu 0.33 -0.33 1.39"], "nearest_slab_atoms_ang": ["Cl -1.07 -1.89 1.90", "Cl 1.89 1.07 1.90", "Si -2.04 -0.72 -2.23", "Si 0.72 2.04 -2.23", "Si -0.26 0.26 -3.55"]}}, "states_in_HSE06+D3(BJ)": {"flat": {"moment_of_the_cell_muB": 0.0, "highest_filled_and_lowest_empty_level_on_the_mesh_from_the_vacuum_eV": [-4.99, -4.33]}, "heaped": {"moment_of_the_cell_muB": 0.0, "highest_filled_and_lowest_empty_level_on_the_mesh_from_the_vacuum_eV": [-4.69, -4.25]}, "clean slab": {"band_edges_from_the_vacuum_on_a_2x2_mesh_through_Gamma_eV": [-6.49, -4.8]}, "D3's_part_of_heaped_less_flat_which_can_jump_with_coordination_eV": -0.02}, "lone_adatom": {"binding_against_the_free_atom_eV": {"r²SCAN+rVV10": 2.33, "PBEsol": 2.62, "rev-vdW-DF2": 1.85, "HSE06+D3(BJ)": 1.84}, "in_r²SCAN+rVV10": {"each_atom's_nearest_in_the_slab_ang": ["Si 2.38, Si 2.38, Si 2.39, Si 2.39, Si 2.41, Si 2.54"], "heights_over_the_clean_slab's_highest_atom_but_H_ang": [-3.39], "largest_move_of_a_slab_atom_but_H_ang": 0.08, "bader_charge_e": 0.0, "atoms'_Hirshfeld_moments_muB": [0.0], "moment_of_the_cell_muB": 0.0, "work_function_eV": 4.76}}, "free_atom's_unpaired_electrons": {"r²SCAN+rVV10": 1.0, "PBEsol": 1.0, "rev-vdW-DF2": 1.0, "HSE06+D3(BJ)": 1.0}, "bulk_metal_cohesive_energy_eV": {"r²SCAN+rVV10": 4.14, "PBEsol": 4.08, "rev-vdW-DF2": 3.6}, "clean_slab_in_r²SCAN+rVV10": {"band_edges_from_the_vacuum_on_a_2x2_mesh_through_Gamma_eV": [-6.15, -4.9]}, "other_runs": "Those of the lone adatom, the clean slab and the other references are in this pair's record of two atoms, and each smaller cluster's in its own.", "notes_on_the_results": {"doubts": ["The lone adatom lies 3.4 Å below the slab's highest atom but H, and so in the surface or a hollow of it.", "An atom of the flat cluster of 3 lies 2.5 Å below the slab's highest atom but H, and so in the surface or a hollow of it.", "An atom of the heaped cluster of 3 lies 2.8 Å below the slab's highest atom but H, and so in the surface or a hollow of it.", "An atom of the flat cluster lies 2.1 Å below the slab's highest atom but H, and so in the surface or a hollow of it.", "An atom of the heaped cluster lies 2.6 Å below the slab's highest atom but H, and so in the surface or a hollow of it.", "In r²SCAN+rVV10 the lone adatom has sunk into the surface, while 2 of the 4 atoms of the cluster that the energies use lie over 1.5 Å higher. So its bindings against lone adatoms include the cost of bringing those up, and don't say how atoms bind when they meet on top of the surface.", "With 2, 3 and 4 Cu a reacted structure lies lower in r²SCAN+rVV10, so the intact ones that the energies use are only metastable."]}, "run_times": ["relaxations with a learned potential, and not DFT, 5 runs (84 atoms): 1 to 22 s each on one shared H100.", "search for a cluster's structures on the learned potential PET-MAD-S v1.6.0 (84 atoms): 669 s on 8 vCPUs (AMD EPYC).", "search for a cluster's structures on the learned potential PET-OMat-S v1.0.0 (84 atoms): 415 s on 8 vCPUs (AMD EPYC).", "r²SCAN+rVV10 points of a first look at a cluster, in the DFT code, 5 runs (84 atoms): 78 to 89 s each on 8 vCPUs (AMD EPYC 9755).", "r²SCAN+rVV10 points of a first look at a cluster (first steps chosen on PET-OMat-S v1.0.0, corrected to them), in the DFT code, 13 runs (84 atoms): 71 to 252 s each on 8 vCPUs (AMD EPYC, AMD EPYC 9755, Intel Xeon).", "r²SCAN+rVV10 points of a first look at a cluster (first steps chosen on PET-MAD-S v1.6.0, corrected to them), in the DFT code, 14 runs (84 atoms): 73 to 209 s each on 8 vCPUs (AMD EPYC, AMD EPYC 9755, Intel Xeon).", "r²SCAN+rVV10 points that relax a cluster, in the DFT code, 5 runs (84 atoms): 21 to 145 s each on 8 vCPUs (AMD EPYC, AMD EPYC 9755, Intel Xeon).", "r²SCAN+rVV10 points that relax a cluster (first steps chosen on PET-OMat-S v1.0.0, corrected to them), in the DFT code, 6 runs (84 atoms): 25 to 82 s each on 8 vCPUs (AMD EPYC, AMD EPYC 9755, Intel Xeon).", "r²SCAN+rVV10 points that relax a cluster, with the search for lower states (first steps chosen on PET-OMat-S v1.0.0, corrected to them), in the DFT code, 3 runs (84 atoms): 234 to 525 s each on 16 vCPUs (AMD EPYC, Intel Xeon).", "r²SCAN+rVV10 points that relax a cluster, with the search for lower states, in the DFT code, 3 runs (84 atoms): 148 to 351 s each on 16 vCPUs (AMD EPYC, AMD EPYC 9755, Intel Xeon).", "search for a cluster's structures at the lone adatom's depth, on the learned potential PET-MAD-S v1.6.0, 3 runs (84 atoms): 104 to 217 s each on 16 vCPUs (AMD EPYC, Intel Xeon).", "search for a cluster's structures at the lone adatom's depth, on the learned potential PET-OMat-S v1.0.0, 3 runs (84 atoms): 90 to 164 s each on 16 vCPUs (AMD EPYC, Intel Xeon).", "r²SCAN+rVV10 points that relax a cluster (first steps chosen on PET-MAD-S v1.6.0, corrected to them), in the DFT code (84 atoms): 74 s on 8 vCPUs (AMD EPYC).", "r²SCAN+rVV10 points of a first look at a cluster (first steps chosen on PET-MAD-S v1.6.0, corrected to them), in the DFT code, 8 runs (84 atoms): 22 to 38 s each on one H100.", "r²SCAN+rVV10 points of a first look at a cluster (first steps chosen on PET-OMat-S v1.0.0, corrected to them), in the DFT code, 8 runs (84 atoms): 16 to 29 s each on one H100.", "PBEsol points that relax a cluster, with the search for lower states, in the DFT code (84 atoms): 151 s on 16 vCPUs (AMD EPYC 9755).", "rev-vdW-DF2 points that relax a cluster, with the search for lower states, in the DFT code (84 atoms): 196 s on 16 vCPUs (Intel Xeon 6975P-C).", "HSE06+D3(BJ) single point of a cluster on its slab, with the search for lower states, in the DFT code, 2 runs (84 atoms): 49 to 50 s each on one H100.", "r²SCAN+rVV10 single points of a cluster lifted off its slab, with the search for lower states, in the DFT code, 2 runs (4 atoms): 104 to 162 s each on 8 vCPUs (AMD EPYC 9755).", "PBEsol points that relax a cluster, with the search for lower states (first steps chosen on PET-OMat-S v1.0.0, corrected to them), in the DFT code (84 atoms): 143 s on 16 vCPUs (Intel Xeon 6975P-C).", "rev-vdW-DF2 points that relax a cluster, with the search for lower states (first steps chosen on PET-OMat-S v1.0.0, corrected to them), in the DFT code (84 atoms): 251 s on 16 vCPUs (AMD EPYC 9755).", "r²SCAN+rVV10 points that relax a cluster, with the search for lower states, in the DFT code (84 atoms): 63 s on one H100."]}